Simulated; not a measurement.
{"material": "Pm-3m LuMg(100) on R-3c Al₂O₃(11-23)", "family": "metals on semiconductors and insulators", "design": {"substrate": "Al2O3", "film": "LuMg", "fit": 1}, "method": "One abrupt interface between two stoichiometric slabs in vacuum, at 0 K, with the film strained to the substrate. Indices are on the axes of each space group's standard setting. Each crystal was relaxed beforehand in r²SCAN+rVV10 in VASP. The learned potential PET-MAD ranked its faces and endings, and with D3 chose the arrangement, and but for magnetic metals and some other magnets set the film's thinning and inner displacements and each slab's far face, which DFT holds as they are. r²SCAN+rVV10 in our DFT code (PAW, 480 eV, dipole correction) relaxed up to 6 Å on each side of the interface, and the same atoms of each slab alone, for up to three pairs of endings. The values are those of the pair with the highest work of separation less the cost of its two cuts, which is the potential's less what the bare slabs gain in DFT. Band edges are those of the unstrained bulk crystals in HSE06, plus any spin–orbit shift from r²SCAN in VASP, lined up by the atoms' potentials in each slab's middle, and followed to the interface along any field there.", "check_against_measurements": {"summary": "The barriers were compared with published measurements on 249 pairs, whatever face was measured and with a pair's two barriers related by its measured gap, and were 0.45 eV off for electrons and 0.53 for holes (root mean square), with the largest misses on wide gaps. Their differences between two substrates under one metal beat predicting none, though for electrons only narrowly without the gaps of over 5 eV, but those between two metals on one substrate didn't: they were 0.44 eV off against 0.38, though 70% of those measured at 0.2 eV or more had the right sign. The works were compared with those of 62 pairs, mostly from liquid drops on ceramics or glass and then raised by 28% (the median by which the solid metals' calculated surface energies exceed their liquids' measured surface tensions), and were 0.76 J/m² too high on average, most of all on nitrides, SiC and diamond, and their differences were worse than predicting none (1.04 against 0.54 J/m²). The dipole is unchecked. Where two metals' barriers were calculated to differ by 0.65 eV or more, the measured difference was typically a third of that, so a ranking of metals is the calculation's, and may not hold in real contacts. The 25 electron barriers that were calculated at 0.6 eV or less, with 1.5 eV or more for holes, were 0.5 eV too low on average. About a fifth of the library was added after this comparison: most of its magnets, ordered alloys and semimetals, every crystal of over 24 atoms, and those with Pr, Nd or a noble gas. Eleven electron barriers with those metals, seven of them Cr's, were then 0.77 eV off, or 0.43 without Cr on BN, which was 2.2 eV too low. Three more were stopped unfinished.", "properties": {"electron barrier": {"bar": "missed, with an error in a change of substrate of 0.63 eV, against a bar of 0.40 and 1.31 for predicting no change", "least_change_taken_as_resolved": "0.65 eV"}, "hole barrier": {"bar": "missed, with an error in a change of substrate of 0.80 eV, against a bar of 0.40 and 1.71 for predicting no change", "least_change_taken_as_resolved": "0.8 eV"}}, "failed": {"a barrier's change between two metals on one substrate": "an error of 0.44 eV, against a bar of 0.40 and 0.38 for predicting no change", "work of separation": "an error in a change of 1.04 J/m², against a bar of 0.45 and 0.54 for predicting no change"}}, "known_limit": "Against measurements of liquid metals on crystals with a gap, this method's works of separation did worse than predicting no change. They are those of ideal, clean faces, and can be many times the measured ones, above all on diamond, SiC and nitrides. Where our DFT code holds a lanthanide's 4f shell in the core, it uses pslibrary's PAW files with an added f projector. That projector was set by agreement with VASP, so a repeat in VASP isn't wholly independent. Our DFT code often warns that a k-mesh, which is shifted off Γ, lacks the crystal's symmetry. For 107 bulk crystals with that warning, the HSE06 gaps were within 0.1 eV of VASP's. Its effect on the slabs is untested.", "warnings": ["The 4f electrons of Lu are held in the core, as for a trivalent atom, by pslibrary's PAW files with an added f projector that was set by agreement with VASP.", "Nothing tests how far the two crystals would react in time, or whether this interface could be grown. Other faces, endings or oxygen contents can give very different values."], "caution": "Some of these results are doubtful; see the notes after them.", "substrate": {"formula": "Al2O3", "space_group": "R-3c", "lattice_lengths_A": [4.749, 4.749, 12.952], "face": "(11-23)", "cells_in_the_ending": 1, "outer_planes_before_relaxing": "Al, AlO₃ at 0.8 Å, AlO₃ at 1.1 Å, Al₂ at 2.0 Å (the cut goes through a plane of Al₂, and leaves it partly filled, with Al)", "on_the_relaxed_bare_face": "each element's outermost atom lies at a depth of 0.0 Å for O and 0.0 Å for Al", "hse06_gap_eV": 8.2, "r2scan_rvv10_gap_without_spin_orbit_coupling_eV": 7.18, "spin_orbit_coupling_included": false, "bare_ionisation_energy_eV": 7.59, "bare_electron_affinity_eV": -0.61}, "film": {"formula": "LuMg", "space_group": "Pm-3m", "lattice_lengths_A": [3.71, 3.71, 3.71], "face": "(100)", "cells_in_the_ending": 1, "outer_planes_before_relaxing": "Lu, Mg at 1.9 Å", "on_the_relaxed_bare_face": "each element's outermost atom lies at a depth of 0.0 Å for Lu and 1.8 Å for Mg", "note": "The lattice lengths are the unstrained crystal's, and the bare levels the strained film's.", "bare_work_function_eV": 3.23}, "fit": "3 cells of LuMg(100) on 1 of Al₂O₃(11-23), with [011] along [01-1-1], in 40.5 Å² and 104 atoms; the film is strained by +1.9% and −3.6% in the plane and +1.1% along its normal", "values": {"electron_barrier_eV": 3.24, "hole_barrier_eV": 4.96, "work_of_separation_J_per_m2": 2.59, "shortest_distance_across_A": 2.21, "interface_dipole_eV": 0.6}, "standard_errors": {}, "definitions": {"electron_barrier_eV": "The substrate's conduction edge less the Fermi level.", "hole_barrier_eV": "The Fermi level less the substrate's valence edge.", "work_of_separation_J_per_m2": "The energy to part the interface into two relaxed slabs, with the film still strained.", "shortest_distance_across_A": "The shortest distance between an atom of the substrate and one of the film.", "interface_dipole_eV": "How far joining raises the film's levels against the substrate's, from where a common vacuum level puts them."}, "search": ["the learned potential PET-MAD, with D3's dispersion, relaxed 32 placings of 2 pairs of endings, and has a work of separation of 2.46 J/m² for this one", "Al₂O₃ ends, before relaxing and in one cell of its face, in Al, AlO₃ at 0.8 Å, AlO₃ at 1.1 Å, Al₂ at 2.0 Å (the cut goes through a plane of Al₂, and leaves it partly filled, with Al)", "LuMg ends, before relaxing and in one cell of its face, in Lu, Mg at 1.9 Å"], "other_endings": ["in the same DFT with LuMg ending in Mg, Lu at 1.9 Å, which ranks 0.76 J/m² behind: electron barrier 3.37 eV, hole barrier 4.83 eV, dipole +0.77 eV and work of separation 1.82 J/m², with a bare work function of 3.53 eV for LuMg and Mg–O nearest across (its joined cell's furthest atom, of Mg, moved 1.07 Å)"], "bonding": "shortest distance across 2.21 Å (Lu–O, the film's atom first); contacts within 1.17 times their covalent radii and 0.7 Å of both atoms' shortest: Lu–O 9.9 per nm² at 2.21–2.27 Å, Lu–Al 4.9 per nm² at 3.05–3.35 Å", "structure": {"cell_A": [[5.115, 0.0, 0.0], [2.205, 7.925, 0.0], [0.0, 0.0, 44.8]], "symbols": "Al O Al O O Al O O O Al Al O O O Al Al O O O Al Al O O O Al Al O O O Al Al O O O Al Al O O O Al Al O O O Al Al O O O Al Al O Al O O Al O O O Al Al O O O Al Al O O O Al Al O O O Al Al O O O Al Mg Lu Mg Lu Mg Lu Mg Lu Mg Lu Mg Lu Mg Lu Mg Lu Mg Lu Mg Lu Mg Lu Mg Lu", "substrate_atoms": 80, "positions_from_the_learned_potential_A": [[4.42, 0.34, 7.11], [2.74, 0.62, 7.12], [2.48, 4.96, 7.46], [3.43, 3.36, 7.28], [4.1, 5.74, 7.3], [2.05, 2.3, 7.6], [6.19, 3.88, 7.39], [0.41, 1.46, 7.62], [6.71, 6.6, 7.54], [4.78, 6.99, 8.32], [4.71, 4.22, 8.29], [2.78, 4.92, 9.29], [3.49, 7.65, 9.43], [2.01, 2.16, 9.45], [5.37, 1.39, 9.48], [2.02, 6.52, 9.67], [3.9, 0.23, 9.55], [5.4, 5.72, 9.59], [4.57, 3.01, 9.76], [2.79, 3.53, 10.43], [2.47, 0.74, 10.66], [0.64, 1.24, 11.33], [1.32, 4.02, 11.48], [2.0, 6.44, 11.48], [5.32, 5.63, 11.48], [5.0, 2.88, 11.72], [3.88, 4.5, 11.72], [3.21, 2.07, 11.72], [4.56, 7.27, 11.89], [2.77, 7.77, 12.52], [2.44, 5.01, 12.76], [5.76, 5.51, 13.4], [4.23, 0.36, 13.56], [4.91, 2.79, 13.56], [3.12, 1.98, 13.56], [5.0, 7.15, 13.8], [1.68, 0.84, 13.8], [3.21, 6.34, 13.8], [2.35, 3.61, 13.97], [5.68, 4.11, 14.61], [5.35, 1.36, 14.84], [3.56, 1.86, 15.48], [4.23, 4.63, 15.64], [4.91, 7.06, 15.64], [3.12, 6.25, 15.65], [2.79, 3.49, 15.88], [1.68, 5.11, 15.88], [1.0, 2.68, 15.88], [2.35, 7.88, 16.05], [3.47, 0.46, 16.69], [5.35, 5.63, 16.92], [3.56, 6.12, 17.56], [0.91, 2.59, 17.73], [2.03, 0.97, 17.73], [2.7, 3.4, 17.73], [2.79, 7.76, 17.96], [4.59, 1.45, 17.97], [6.12, 6.95, 17.97], [5.26, 4.23, 18.14], [3.46, 4.73, 18.76], [3.14, 1.96, 18.99], [1.36, 2.47, 19.66], [2.04, 5.23, 19.84], [2.7, 7.68, 19.82], [6.03, 6.87, 19.8], [5.69, 4.11, 20.03], [4.57, 5.74, 20.05], [3.9, 3.28, 20.03], [3.07, 0.57, 20.21], [1.29, 1.09, 20.86], [3.15, 6.26, 21.12], [6.49, 6.69, 21.72], [4.97, 1.53, 21.98], [5.51, 4.02, 21.86], [3.89, 3.15, 21.84], [3.52, 0.39, 22.18], [2.51, 2.02, 22.24], [3.92, 7.6, 22.14], [3.06, 4.8, 22.42], [6.34, 5.2, 22.86], [3.52, 7.38, 37.69], [6.07, 7.38, 35.79], [3.52, 7.39, 33.92], [6.07, 7.39, 32.06], [3.52, 7.39, 30.18], [6.08, 7.36, 28.41], [3.52, 7.59, 26.66], [6.08, 7.16, 25.17], [3.75, 2.1, 37.69], [1.2, 2.1, 35.79], [3.76, 2.11, 33.92], [1.19, 2.1, 32.06], [3.75, 2.1, 30.18], [1.19, 2.12, 28.4], [3.73, 2.18, 26.2], [1.18, 1.12, 23.8], [6.19, 4.74, 37.69], [3.64, 4.74, 35.79], [6.2, 4.75, 33.92], [3.63, 4.75, 32.06], [6.19, 4.75, 30.18], [3.64, 4.77, 28.17], [6.21, 4.28, 26.19], [3.62, 5.24, 24.55]], "relaxed_positions_A": [[4.42, 0.34, 7.11], [2.74, 0.62, 7.12], [2.48, 4.96, 7.46], [3.43, 3.36, 7.28], [4.1, 5.74, 7.3], [2.05, 2.3, 7.6], [6.19, 3.88, 7.39], [0.41, 1.46, 7.62], [6.71, 6.6, 7.54], [4.78, 6.99, 8.32], [4.71, 4.22, 8.29], [2.78, 4.92, 9.29], [3.49, 7.65, 9.43], [2.01, 2.16, 9.45], [5.37, 1.39, 9.48], [2.02, 6.52, 9.67], [3.9, 0.23, 9.55], [5.4, 5.72, 9.59], [4.57, 3.01, 9.76], [2.79, 3.53, 10.43], [2.47, 0.74, 10.66], [0.64, 1.24, 11.33], [1.32, 4.02, 11.48], [2.0, 6.44, 11.48], [5.32, 5.63, 11.48], [5.0, 2.88, 11.72], [3.88, 4.5, 11.72], [3.21, 2.07, 11.72], [4.56, 7.27, 11.89], [2.77, 7.77, 12.52], [2.44, 5.01, 12.76], [5.76, 5.51, 13.4], [4.23, 0.36, 13.56], [4.91, 2.79, 13.56], [3.12, 1.98, 13.56], [5.0, 7.15, 13.8], [1.68, 0.84, 13.8], [3.21, 6.34, 13.8], [2.35, 3.61, 13.97], [5.68, 4.11, 14.61], [5.35, 1.36, 14.84], [3.56, 1.86, 15.48], [4.23, 4.63, 15.64], [4.91, 7.06, 15.64], [3.12, 6.25, 15.65], [2.79, 3.49, 15.88], [1.68, 5.11, 15.88], [1.0, 2.68, 15.88], [2.35, 7.88, 16.05], [3.47, 0.46, 16.69], [5.35, 5.63, 16.92], [3.56, 6.12, 17.56], [0.91, 2.59, 17.73], [2.03, 0.97, 17.73], [2.7, 3.4, 17.73], [2.79, 7.76, 17.97], [4.59, 1.46, 17.96], [6.12, 6.95, 17.96], [5.26, 4.23, 18.14], [3.47, 4.73, 18.77], [3.15, 1.96, 19.0], [1.36, 2.47, 19.66], [2.04, 5.23, 19.83], [2.71, 7.68, 19.81], [6.04, 6.87, 19.8], [5.69, 4.11, 20.05], [4.57, 5.73, 20.04], [3.91, 3.28, 20.04], [3.07, 0.58, 20.21], [1.29, 1.09, 20.87], [3.16, 6.26, 21.12], [6.48, 6.69, 21.69], [4.97, 1.52, 21.99], [5.5, 4.03, 21.87], [3.89, 3.14, 21.86], [3.51, 0.38, 22.18], [2.5, 2.02, 22.25], [3.91, 7.61, 22.12], [3.05, 4.81, 22.44], [6.33, 5.24, 22.85], [3.54, 7.27, 37.88], [6.1, 7.27, 35.98], [3.55, 7.28, 34.11], [6.1, 7.28, 32.25], [3.54, 7.28, 30.37], [6.11, 7.23, 28.56], [3.54, 7.5, 26.72], [6.1, 7.09, 25.27], [3.78, 1.99, 37.88], [1.22, 1.99, 35.98], [3.78, 2.0, 34.11], [1.22, 1.99, 32.25], [3.78, 1.99, 30.37], [1.22, 1.98, 28.55], [3.76, 2.09, 26.35], [1.17, 1.14, 23.78], [6.22, 4.63, 37.88], [3.66, 4.63, 35.98], [6.22, 4.64, 34.11], [3.66, 4.63, 32.25], [6.22, 4.63, 30.37], [3.65, 4.72, 28.32], [6.24, 4.19, 26.34], [3.64, 5.14, 24.56]], "largest_force_eV_per_A": 0.031}, "notes_on_the_results": {"warnings": ["Al₂O₃'s bare levels, and so the dipole, are those of its partly filled plane, and may be far from a real surface's. So may the line-up, where the crystals hardly bond.", "The joined cell has rearranged, moving an atom of Lu in LuMg by 1.3 Å, and another search could end elsewhere."]}, "run_times": ["structure search with the learned potential PET-MAD and D3 (104 atoms): 205 s on 16 vCPUs (AMD EPYC).", "r²SCAN+rVV10 potentials and edges of a bulk crystal in our DFT code (10 atoms): 8 s on 16 vCPUs (AMD EPYC).", "HSE06 band edges of a bulk crystal in our DFT code (10 atoms): 20 s on 16 vCPUs (Intel Xeon).", "r²SCAN+rVV10 relaxation of a slab in our DFT code, 4 runs (24 to 104 atoms): 74 to 1,201 s each on 16 vCPUs (Intel Xeon).", "r²SCAN+rVV10 single point of a slab in our DFT code, 4 runs (24 to 104 atoms): 46 to 750 s each on 16 vCPUs (Intel Xeon).", "r²SCAN+rVV10 relaxation of a slab in our DFT code (80 atoms): 37 s on 16 vCPUs (AMD EPYC).", "r²SCAN+rVV10 single point of a slab in our DFT code (80 atoms): 41 s on 16 vCPUs (AMD EPYC)."]}